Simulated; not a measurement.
{"formula": "MgCuAl", "space_group": "Amm2", "property": "plasma frequency and Fermi velocity", "method": {"name": "r²SCAN", "program": "The DFT code and BoltzTraP2 26.3.1", "known_error": "In our tests on 28 metals, its plasma frequencies missed the measured ones by 13% in the median and were mostly too high, most of all in the magnets Fe and FeSn, at 1.7 and 2.6 times the measured."}, "notes": ["BoltzTraP2 interpolated the bands from 3376 irreducible k-points. The sums over the Fermi surface are at 300 K, without spin–orbit coupling. The plasma frequency is Drude's, unscreened. All electrons are taken to have one mean free path λ, which isn't calculated. Correlations that make electrons heavier are left out."], "values": {"plasma_frequency_eV": 4.2, "rms_fermi_velocity_1e5_m_per_s": 6.49, "resistivity_times_mean_free_path_1e-16_ohm_m2": 19.4, "lowest_plasma_frequency_eV": 4.04, "highest_plasma_frequency_eV": 4.36, "resistivity_times_mean_free_path_along_best_axis_1e-16_ohm_m2": 18.9, "resistivity_times_mean_free_path_along_worst_axis_1e-16_ohm_m2": 20.1}, "structure": {"cell": {"a": 8.26, "b": 5.162, "c": 8.847}, "sites": [["Mg", "4c", 0.18, 0, 0], ["Mg", "4c", 0.2978, 0, 0.3303], ["Cu", "4c", 0.2527, 0, 0.668], ["Cu", "4d", 0, 0.2487, 0.2596], ["Al", "2a", 0, 0, 0.5101], ["Al", "2b", 0.5, 0, 0.834], ["Al", "4e", 0.5, 0.2501, 0.083]], "relaxed_in": "r²SCAN", "starting_structure": "a guess, made by putting other elements into another crystal's structure, and relaxing or resizing it with learned potentials"}, "ground_state": {"method": "r²SCAN", "program": "dft", "energy_above_hull_meV_per_atom": 51, "magnetic_order": "none"}, "notes_on_the_results": {"notes": ["The plasma frequency is 4.36 eV along a, 4.20 along c and 4.04 along b, with a root mean square of 4.20. On their own k-mesh, these sums have 0.25 states per eV and atom at the Fermi level.", "The resistivity times λ is 18.9 × 10⁻¹⁶ Ω m² along a, 19.2 along c and 20.1 along b, with a harmonic mean of 19.4.", "The remaining notes are on the crystal's structure and ground state.", "The crystal lies 51 meV per atom above another structure of this formula, one from our own calculations in space group Cmcm."]}, "run_times": {"this_property": ["r²SCAN single point with band energies, 11 runs (12 atoms, 256 k-points): from 16 s (bands at 78 k-points) to 84 s (bands at 1,248 k-points) on 16 vCPUs (Intel Xeon), summing to 8.2 min.", "BoltzTraP2, band interpolation and Boltzmann transport, 4 runs (12 atoms, 6 bands): from 4 s (78 irreducible k-points) to 15 s (1,248 irreducible k-points) on 4 vCPUs (AMD EPYC), summing to 35 s.", "BoltzTraP2, band interpolation and Boltzmann transport (12 atoms, 6 bands, 3,376 irreducible k-points): 42 s on 32 vCPUs (Intel Xeon).", "Together these used 2.6 vCPU-hours."]}}